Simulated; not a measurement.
{"series": "The (111) films of RhSi (B20) whose faces are the two unlike sides of one cut, with the upper ending in Rh that, as cut, lies 0.81 Å above the next layer, of Si", "what_changes": "the thickness", "about": "These values are gathered from the members' own records, and the series may have further members that aren't given here. A pair of members is compared in the methods that have both. The methods disagree on it if two put it in opposite orders, each by more than any stated margin, and it's otherwise too close to tell if one is within that margin. Signs are counted likewise. A percentage is null where the mean size is within the margin. Agreement between methods doesn't show that they're right.", "quantities": [{"quantity": "the ballistic conductance per area along [10-1], in 1/(fΩ m²)", "methods_and_checks": ["Plane-wave DFT in VASP, for perfect, free-standing cuts through the crystal, relaxed in r²SCAN in their shortest repeat, and scaled to each other method's lattice. PBEsol+SOC has spin–orbit coupling. Sizes are nominal. The ballistic conductance counts the open channels at 300 K, and isn't a resistivity. It hasn't been checked against measurements."], "members": [{"member": "0.54 nm, of Rh8Si8", "r²SCAN": 0.365, "PBEsol": 0.386, "RPBE": 0.375, "PBEsol+SOC": 0.365}, {"member": "0.81 nm, of Rh12Si12", "note": "In r²SCAN, PBEsol, RPBE and PBEsol+SOC the conductance changes by over half within 0.1 eV of the chemical potential, so a small error in the levels would move it much.", "r²SCAN": 0.255, "PBEsol": 0.264, "RPBE": 0.248, "PBEsol+SOC": 0.257}, {"member": "1.08 nm, of Rh16Si16", "r²SCAN": 0.209, "PBEsol": 0.208, "RPBE": 0.203, "PBEsol+SOC": 0.204}], "agreement": {"margin": 0.003, "all methods": {"on_each_member's_sign": {"agree": 3, "disagree": 0}, "on_each_pair's_order": {"agree": 3, "disagree": 0}}, "PBEsol against r²SCAN": {"on_each_member's_sign": {"agree": 3, "disagree": 0}, "on_each_pair's_order": {"agree": 3, "disagree": 0}, "mean_difference": 0.00967, "mean_absolute_difference_as_percent_of_the_mean_size": 3.7, "mean_absolute_difference_in_changes_between_members_as_percent_of_their_mean_size": 14.1}, "RPBE against r²SCAN": {"on_each_member's_sign": {"agree": 3, "disagree": 0}, "on_each_pair's_order": {"agree": 3, "disagree": 0}, "mean_difference": -0.001, "mean_absolute_difference_as_percent_of_the_mean_size": 2.8, "mean_absolute_difference_in_changes_between_members_as_percent_of_their_mean_size": 10.9}, "PBEsol+SOC against r²SCAN": {"on_each_member's_sign": {"agree": 3, "disagree": 0}, "on_each_pair's_order": {"agree": 3, "disagree": 0}, "mean_difference": -0.001, "mean_absolute_difference_as_percent_of_the_mean_size": 0.8, "mean_absolute_difference_in_changes_between_members_as_percent_of_their_mean_size": 4.5}}}, {"quantity": "the ballistic conductance per area along [1-21], in 1/(fΩ m²)", "methods_and_checks": ["Plane-wave DFT in VASP, for perfect, free-standing cuts through the crystal, relaxed in r²SCAN in their shortest repeat, and scaled to each other method's lattice. PBEsol+SOC has spin–orbit coupling. Sizes are nominal. The ballistic conductance counts the open channels at 300 K, and isn't a resistivity. It hasn't been checked against measurements."], "members": [{"member": "0.54 nm, of Rh8Si8", "r²SCAN": 0.366, "PBEsol": 0.383, "RPBE": 0.372, "PBEsol+SOC": 0.363}, {"member": "0.81 nm, of Rh12Si12", "note": "In r²SCAN, PBEsol, RPBE and PBEsol+SOC the conductance changes by over half within 0.1 eV of the chemical potential, so a small error in the levels would move it much.", "r²SCAN": 0.251, "PBEsol": 0.26, "RPBE": 0.245, "PBEsol+SOC": 0.252}, {"member": "1.08 nm, of Rh16Si16", "r²SCAN": 0.208, "PBEsol": 0.207, "RPBE": 0.202, "PBEsol+SOC": 0.202}], "agreement": {"margin": 0.003, "all methods": {"on_each_member's_sign": {"agree": 3, "disagree": 0}, "on_each_pair's_order": {"agree": 3, "disagree": 0}}, "PBEsol against r²SCAN": {"on_each_member's_sign": {"agree": 3, "disagree": 0}, "on_each_pair's_order": {"agree": 3, "disagree": 0}, "mean_difference": 0.00833, "mean_absolute_difference_as_percent_of_the_mean_size": 3.3, "mean_absolute_difference_in_changes_between_members_as_percent_of_their_mean_size": 11.4}, "RPBE against r²SCAN": {"on_each_member's_sign": {"agree": 3, "disagree": 0}, "on_each_pair's_order": {"agree": 3, "disagree": 0}, "mean_difference": -0.002, "mean_absolute_difference_as_percent_of_the_mean_size": 2.2, "mean_absolute_difference_in_changes_between_members_as_percent_of_their_mean_size": 7.6}, "PBEsol+SOC against r²SCAN": {"on_each_member's_sign": {"agree": 3, "disagree": 0}, "on_each_pair's_order": {"agree": 3, "disagree": 0}, "mean_difference": -0.00267, "mean_absolute_difference_as_percent_of_the_mean_size": 1.2, "mean_absolute_difference_in_changes_between_members_as_percent_of_their_mean_size": 4.4}}}, {"quantity": "the excess energy over the bulk and any surplus element, for the nominal surface, as a mean of both faces, in J/m²", "methods_and_checks": ["Plane-wave DFT in VASP, for perfect, free-standing cuts through the crystal, relaxed in r²SCAN in their shortest repeat, and scaled to each other method's lattice. PBEsol+SOC has spin–orbit coupling. Sizes are nominal. The ballistic conductance counts the open channels at 300 K, and isn't a resistivity. It hasn't been checked against measurements."], "members": [{"member": "0.54 nm, of Rh8Si8", "r²SCAN": 1.96, "PBEsol": 2.16, "RPBE": 1.61}, {"member": "0.81 nm, of Rh12Si12", "note": "In r²SCAN, PBEsol, RPBE and PBEsol+SOC the conductance changes by over half within 0.1 eV of the chemical potential, so a small error in the levels would move it much.", "r²SCAN": 2.0, "PBEsol": 2.2, "RPBE": 1.64}, {"member": "1.08 nm, of Rh16Si16", "r²SCAN": 2.01, "PBEsol": 2.2, "RPBE": 1.65}], "agreement": {"margin": 0.03, "all methods": {"on_each_member's_sign": {"agree": 3, "disagree": 0}, "on_each_pair's_order": {"agree": 1, "disagree": 0, "too_close_to_tell": 2}}, "PBEsol against r²SCAN": {"on_each_member's_sign": {"agree": 3, "disagree": 0}, "on_each_pair's_order": {"agree": 2, "disagree": 0, "too_close_to_tell": 1}, "mean_difference": 0.197, "mean_absolute_difference_as_percent_of_the_mean_size": 9.9, "mean_absolute_difference_in_changes_between_members_as_percent_of_their_mean_size": 20.0}, "RPBE against r²SCAN": {"on_each_member's_sign": {"agree": 3, "disagree": 0}, "on_each_pair's_order": {"agree": 1, "disagree": 0, "too_close_to_tell": 2}, "mean_difference": -0.357, "mean_absolute_difference_as_percent_of_the_mean_size": 17.9, "mean_absolute_difference_in_changes_between_members_as_percent_of_their_mean_size": 20.0}}}]}